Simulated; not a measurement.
{"formula": "ErBe3P3", "space_group": "R-3", "property": "effective masses", "method": {"name": "r²SCAN without spin–orbit coupling or phonons, as the bare bands' conductivity masses, averaged over each edge's carriers at 300 K", "program": "Our DFT code and BoltzTraP2 26.3.1", "known_error": "We have no test with 4f electrons in the core, and in our tests against HSE06 with spin–orbit coupling, r²SCAN's mean masses were 8% off for the electrons of 12 semiconductors and 13% off for the holes of nine, which were mostly too light."}, "notes": ["A carrier's mass is the harmonic mean over directions.", "The distance to the next band is the least at one k-point, among the states within 0.1 eV of the edge.", "Real 4f levels, which are left out, can lie within the gap, and then take the place of a band edge.", "Spin–orbit coupling splits a degenerate valence top, and can make the holes' density-of-states mass lighter.", "Coordinates of k are in the reciprocal axes of the conventional cell.", "The remaining notes are on the crystal's structure and ground state.", "Er is calculated as trivalent, with its 4f electrons held in the core, so their moment and levels are left out. Its PAW file is pslibrary's, regenerated with an added f projector that was set by agreement with VASP."], "caution": "The crystal's structure or ground state is in some doubt; see the notes after the results.", "values": {"electron_mass_mₑ": 0.44, "electron_masses_by_direction_mₑ": {"in the ab plane": 0.34, "along c": 1.1}, "electron_density_of_states_mass_mₑ": 1.8, "effective_density_of_conduction_states_at_300_K_per_cm3": 5.8e+19, "conduction_bottom_at": "zone-boundary point k = (0.5, 0, 0.5)", "distance_to_the_next_conduction_band_eV": 0.47, "hole_mass_mₑ": 0.34, "hole_masses_by_direction_mₑ": {"in the ab plane": 0.29, "along c": 0.52}, "hole_density_of_states_mass_mₑ": 0.6, "effective_density_of_valence_states_at_300_K_per_cm3": 1.2e+19, "valence_top_at": "Γ", "distance_to_the_next_valence_band_eV": 0.0}, "structure": {"cell": {"a": 6.373, "c": 19.106}, "sites": [["Er", "6c", 0, 0, 0.1663], ["Be", "18f", -0.001, 0.3305, 0.9579], ["P", "18f", 0.0009, 0.3319, 0.4084]], "relaxed_in": "r²SCAN", "starting_structure": "a guess, made by putting other elements into another crystal's structure, and relaxing or resizing it with learned potentials"}, "ground_state": {"method": "r²SCAN", "program": "our DFT code", "energy_above_hull_meV_per_atom": 0, "magnetic_order_without_4f_moments": "none"}, "notes_on_the_results": {"notes": ["Two bands meet at the valence top, to within 5 meV.", "The remaining notes are on the crystal's structure and ground state.", "Learned potentials relaxed some other structures of this formula and put them higher, and DFT didn't calculate them, so one may still be lower.", "At its size, the gap in r²SCAN is typically 20 to 40% too narrow, by our tests, and can be under half the real one."]}, "run_times": {"this_property": ["Our DFT code, r²SCAN single point with band energies (14 atoms, 100 k-points, bands at 43 k-points): 14 s on 4 vCPUs (Intel Xeon).", "Our DFT code, r²SCAN single point with band energies, 5 runs (14 atoms, 100 k-points): from 4 s (bands at 264 k-points) to 11 s (bands at 320 k-points) on 16 vCPUs, summing to 29 s.", "BoltzTraP2, band interpolation and Boltzmann transport (14 atoms, 5 bands, 807 irreducible k-points): 26 s on 4 vCPUs (AMD EPYC).", "Together these used 10 vCPU-minutes."]}}